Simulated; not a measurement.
{"series": "Adsorption of the hydrides of Si, P, S and Cl on amorphous Si₃N₄ with 4.3 NH₂ and 4.3 NH per nm²", "what_changes": "the element", "about": "These values are gathered from the members' own records, and the series may have further members that aren't given here. A pair of members is compared in the methods that have both. The methods disagree on it if two put it in opposite orders, each by more than any stated margin, and it's otherwise too close to tell if one is within that margin. Signs are counted likewise. A percentage is null where the mean size is within the margin. Agreement between methods doesn't show that they're right.", "quantities": [{"quantity": "adsorption energy, in eV", "methods_and_checks": ["Plane-wave PAW DFT, with one adsorbate in a periodic slab's cell. A learned potential proposed the poses, r²SCAN+rVV10 relaxed the best, and the other functionals took its lowest structure, which they relaxed again on metals and left as it was elsewhere, so another form may be lower in them. Each value is for the lowest structure found in which the adsorbate stays whole, counted from the clean slab and the free adsorbate, and is negative for binding. A member that reacted in every start, or in effect in its lowest structure, is missing. Reactions weren't searched for and no barrier was calculated, so a member with no remark on a lower product may be only metastable too. Members can also differ in their cell, as each one's coverage shows, and unlike surfaces in their slab's thickness and in how fully they're ended."], "members": [{"member": "SiH4", "note": "0.9 per nm²; no bond to the surface; counted from a metastable form of the clean slab; its class is unchecked against measurements", "r²SCAN+rVV10": -0.37, "rev-vdW-DF2": -0.34, "RPBE-D3": -0.39, "HSE06-D3": -0.48, "ωB97M-V": -0.42}, {"member": "PH3", "note": "0.9 per nm²; no bond to the surface; counted from a metastable form of the clean slab; its class is unchecked against measurements", "r²SCAN+rVV10": -0.34, "rev-vdW-DF2": -0.32, "RPBE-D3": -0.35, "HSE06-D3": -0.43, "ωB97M-V": -0.37}, {"member": "H2S", "note": "0.9 per nm²; hydrogen-bonded; counted from a metastable form of the clean slab; its class is unchecked against measurements", "r²SCAN+rVV10": -0.53, "rev-vdW-DF2": -0.49, "RPBE-D3": -0.54, "HSE06-D3": -0.61, "ωB97M-V": -0.45}, {"member": "HCl", "note": "0.9 per nm²; no bond to the surface; counted from a metastable form of the clean slab; the search also met a lower product of a reaction, at -1.41 eV in r²SCAN+rVV10; its class is unchecked against measurements", "r²SCAN+rVV10": -0.24, "rev-vdW-DF2": -0.23, "RPBE-D3": -0.25, "HSE06-D3": -0.27, "ωB97M-V": -0.25}], "agreement": {"margin": 0.05, "all methods": {"on_each_member's_sign": {"agree": 4, "disagree": 0}, "on_each_pair's_order": {"agree": 4, "disagree": 0, "too_close_to_tell": 2}}, "rev-vdW-DF2 against r²SCAN+rVV10": {"on_each_member's_sign": {"agree": 4, "disagree": 0}, "on_each_pair's_order": {"agree": 5, "disagree": 0, "too_close_to_tell": 1}, "mean_difference": 0.025, "mean_absolute_difference_as_percent_of_the_mean_size": 6.8, "mean_absolute_difference_in_changes_between_members_as_percent_of_their_mean_size": 11.1}, "RPBE-D3 against r²SCAN+rVV10": {"on_each_member's_sign": {"agree": 4, "disagree": 0}, "on_each_pair's_order": {"agree": 5, "disagree": 0, "too_close_to_tell": 1}, "mean_difference": -0.0125, "mean_absolute_difference_as_percent_of_the_mean_size": 3.4, "mean_absolute_difference_in_changes_between_members_as_percent_of_their_mean_size": 3.3}, "HSE06-D3 against r²SCAN+rVV10": {"on_each_member's_sign": {"agree": 4, "disagree": 0}, "on_each_pair's_order": {"agree": 5, "disagree": 0, "too_close_to_tell": 1}, "mean_difference": -0.0775, "mean_absolute_difference_as_percent_of_the_mean_size": 20.9, "mean_absolute_difference_in_changes_between_members_as_percent_of_their_mean_size": 27.8}, "ωB97M-V against r²SCAN+rVV10": {"on_each_member's_sign": {"agree": 4, "disagree": 0}, "on_each_pair's_order": {"agree": 4, "disagree": 0, "too_close_to_tell": 2}, "mean_difference": -0.0025, "mean_absolute_difference_as_percent_of_the_mean_size": 11.5, "mean_absolute_difference_in_changes_between_members_as_percent_of_their_mean_size": 45.6}}}]}